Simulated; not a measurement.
{"material": "Pnma Sb₂S₃(100) on R-3m Ba₂NF(10-14)", "family": "junctions of semiconductors and insulators", "design": {"substrate": "Ba2NF", "film": "Sb2S3", "fit": 1}, "method": "One abrupt interface between two stoichiometric slabs in vacuum, at 0 K, with the film strained to the substrate. Indices are on the axes of each space group's standard setting. Each crystal was relaxed beforehand in r²SCAN+rVV10 in VASP. The learned potential PET-MAD ranked its faces and endings, and with D3 chose the arrangement, and but for magnetic metals and some other magnets set the film's thinning and inner displacements and each slab's far face, which DFT holds as they are. r²SCAN+rVV10 in our DFT code (PAW, 480 eV, dipole correction) relaxed up to 6 Å on each side of the interface, and the same atoms of each slab alone, for up to three pairs of endings. The values are those of the pair with the highest work of separation less the cost of its two cuts, which is the potential's less what the bare slabs gain in DFT. Band edges are those of the unstrained bulk crystals in HSE06, plus any spin–orbit shift from r²SCAN in VASP, lined up by the atoms' potentials in each slab's middle, and followed to the interface along any field there.", "check_against_measurements": {"summary": "The valence offsets were compared with published measurements on 103 pairs, whatever face was measured, and the conduction offsets on 40, many of them derived from measured gaps. They were 0.91 and 0.93 eV off (root mean square). Half of the valence offsets were within 0.38 eV, but 19 missed by over 1 eV, and the worst by 3.9 eV. Sorted afterwards, those with a face that is said to be made neutral by a partly filled plane, or with a warning of a field, did no better than predicting no change, and those with a gap of over 6 eV were about 1.2 eV off. The work and the dipole are unchecked. About a fifth of the library was added after this comparison: most of its magnets, ordered alloys and semimetals, every crystal of over 24 atoms, and those with Pr, Nd or a noble gas.", "properties": {"valence offset": {"bar": "missed, with a mean error in a change of 0.92 eV, against a bar of 0.35 and 1.76 for predicting no change", "least_change_taken_as_resolved": "0.95 eV"}, "conduction offset": {"bar": "missed, with a mean error in a change of 0.70 eV, against a bar of 0.35 and 1.42 for predicting no change", "least_change_taken_as_resolved": "0.95 eV"}}}, "known_limit": "Our DFT code often warns that a k-mesh, which is shifted off Γ, lacks the crystal's symmetry. For 107 bulk crystals with that warning, the HSE06 gaps were within 0.1 eV of VASP's. Its effect on the slabs is untested.", "warnings": ["Nothing tests how far the two crystals would react in time, or whether this interface could be grown. Other faces, endings or oxygen contents can give very different values."], "caution": "Some of these results are doubtful; see the notes after them.", "substrate": {"formula": "Ba2NF", "space_group": "R-3m", "lattice_lengths_A": [3.977, 3.977, 19.709], "face": "(10-14)", "cells_in_the_ending": 1, "outer_planes_before_relaxing": "Ba₂NF, Ba₂NF at 2.9 Å", "on_the_relaxed_bare_face": "each element's outermost atom lies at a depth of 0.0 Å for Ba, 0.2 Å for F and 0.3 Å for N", "hse06_gap_eV": 1.84, "r2scan_rvv10_gap_without_spin_orbit_coupling_eV": 1.1, "spin_orbit_coupling_included": true, "bare_ionisation_energy_eV": 2.84, "bare_electron_affinity_eV": 1.0}, "film": {"formula": "Sb2S3", "space_group": "Pnma", "lattice_lengths_A": [11.443, 3.839, 11.22], "face": "(100)", "cells_in_the_ending": 1, "outer_planes_before_relaxing": "S, SbS at 0.8 Å, SbS at 1.9 Å, SbS at 2.8 Å", "on_the_relaxed_bare_face": "each element's outermost atom lies at a depth of 0.0 Å for S and 0.7 Å for Sb", "note": "The lattice lengths are the unstrained crystal's, and the bare levels the strained film's.", "hse06_gap_eV": 1.78, "r2scan_rvv10_gap_without_spin_orbit_coupling_eV": 1.47, "spin_orbit_coupling_included": true, "bare_ionisation_energy_eV": 5.76, "bare_electron_affinity_eV": 3.98}, "fit": "3 cells of Sb₂S₃(100) on 4 of Ba₂NF(10-14), with [001] along [4-40-1], in 127.5 Å² and 248 atoms; the film is strained by +0.7% and −2.0% in the plane and +0.9% along its normal", "values": {"valence_offset_eV": -1.03, "conduction_offset_eV": -1.09, "work_of_separation_J_per_m2": 0.75, "shortest_distance_across_A": 1.96, "interface_dipole_eV": 1.89, "alignment": "staggered (type II), with the lower conduction edge in Sb₂S₃ and the higher valence edge in Ba₂NF"}, "standard_errors": {}, "definitions": {"valence_offset_eV": "The film's valence edge less the substrate's.", "conduction_offset_eV": "The film's conduction edge less the substrate's.", "work_of_separation_J_per_m2": "The energy to part the interface into two relaxed slabs, with the film still strained.", "shortest_distance_across_A": "The shortest distance between an atom of the substrate and one of the film.", "interface_dipole_eV": "How far joining raises the film's levels against the substrate's, from where a common vacuum level puts them."}, "search": ["the learned potential PET-MAD, with D3's dispersion, relaxed 32 placings, and has a work of separation of 0.83 J/m² for this one", "Ba₂NF ends, before relaxing and in one cell of its face, in Ba₂NF, Ba₂NF at 2.9 Å", "Sb₂S₃ ends, before relaxing and in one cell of its face, in S, SbS at 0.8 Å, SbS at 1.9 Å, SbS at 2.8 Å"], "other_endings": [], "bonding": "shortest distance across 1.96 Å (Sb–N, the film's atom first); contacts within 1.17 times their covalent radii and 0.7 Å of both atoms' shortest: Sb–N 0.8 per nm² at 1.96 Å, S–Ba 7.8 per nm² at 3.18–3.64 Å, Sb–Ba 1.6 per nm² at 3.61–3.81 Å", "structure": {"cell_A": [[7.954, 8.015, 0.0], [-7.954, 8.015, 0.0], [0.0, 0.0, 57.6]], "symbols": "Ba N F Ba Ba N F Ba Ba N F Ba Ba N F Ba Ba N F Ba Ba N F Ba Ba N F Ba Ba N F Ba Ba N F Ba Ba N F Ba Ba N F Ba Ba N F Ba Ba N F Ba Ba N F Ba Ba N F Ba Ba N F Ba Ba N F Ba Ba N F Ba Ba N F Ba Ba N F Ba Ba N F Ba Ba N F Ba Ba N F Ba Ba N F Ba Ba N F Ba Ba N F Ba Ba N F Ba Ba N F Ba Ba N F Ba Ba N F Ba Ba N F Ba Ba N F Ba S Sb S S Sb Sb S S Sb S S Sb S S Sb Sb S S Sb S S Sb S S Sb Sb S S Sb S S Sb S S Sb Sb S S Sb S S Sb S S Sb Sb S S Sb S S Sb S S Sb Sb S S Sb S S Sb S S Sb Sb S S Sb S S Sb S S Sb Sb S S Sb S S Sb S S Sb Sb S S Sb S S Sb S S Sb Sb S S Sb S S Sb S S Sb Sb S S Sb S S Sb S S Sb Sb S S Sb S", "substrate_atoms": 128, "positions_from_the_learned_potential_A": [[-3.97, 8.53, 6.52], [-1.98, 10.22, 6.86], [5.98, 6.34, 6.7], [-0.01, 12.16, 6.74], [-1.99, 10.38, 9.41], [-0.0, 12.29, 9.43], [0.01, 8.25, 9.31], [5.96, 6.12, 9.53], [3.98, 4.28, 12.23], [5.97, 6.17, 12.31], [-1.99, 10.17, 12.31], [-0.0, 8.05, 12.39], [5.97, 6.25, 15.05], [-0.0, 8.14, 15.13], [0.0, 12.15, 15.13], [-1.99, 10.03, 15.21], [-3.98, 8.22, 17.87], [-1.99, 10.11, 17.95], [5.97, 6.1, 17.95], [-0.0, 12.0, 18.03], [-1.99, 10.2, 20.7], [0.0, 12.08, 20.78], [0.0, 8.08, 20.78], [-1.99, 13.97, 20.86], [3.99, 4.17, 23.56], [-1.96, 13.98, 23.56], [-2.01, 9.93, 23.77], [7.8, 7.89, 23.77], [5.83, 5.97, 26.65], [-3.93, 7.69, 26.59], [-3.63, 11.81, 26.14], [-1.72, 9.74, 26.69], [0.0, 0.51, 6.52], [1.99, 2.2, 6.86], [2.0, 6.34, 6.7], [3.97, 4.15, 6.74], [1.98, 2.36, 9.41], [3.98, 4.27, 9.43], [-3.97, 8.25, 9.31], [1.99, 6.12, 9.53], [0.0, 4.28, 12.23], [1.99, 6.17, 12.31], [1.99, 2.16, 12.31], [-3.98, 8.05, 12.39], [1.99, 6.25, 15.05], [-3.98, 8.14, 15.13], [3.98, 4.13, 15.13], [1.99, 2.01, 15.21], [0.0, 0.21, 17.87], [1.99, 2.1, 17.95], [1.99, 6.1, 17.95], [-3.98, 12.0, 18.03], [1.99, 2.18, 20.7], [3.98, 4.07, 20.78], [-3.98, 8.08, 20.78], [1.99, 5.96, 20.86], [0.04, 4.11, 23.47], [1.95, 5.93, 23.57], [-5.93, 9.99, 23.76], [3.96, 7.91, 23.84], [2.03, 6.3, 26.6], [-7.87, 8.03, 26.36], [-0.29, 3.51, 26.1], [1.81, 1.93, 26.45], [0.0, 8.53, 6.52], [1.99, 10.22, 6.86], [-5.95, 6.34, 6.7], [-3.98, 4.15, 6.74], [1.98, 10.38, 9.41], [-3.98, 4.27, 9.43], [3.98, 8.25, 9.31], [-5.97, 6.12, 9.53], [0.0, 12.29, 12.23], [-5.97, 6.17, 12.31], [1.99, 10.17, 12.31], [3.98, 8.05, 12.39], [-5.97, 6.25, 15.05], [3.98, 8.14, 15.13], [-3.98, 4.13, 15.13], [1.99, 10.03, 15.21], [0.0, 8.22, 17.87], [1.99, 10.11, 17.95], [-5.97, 6.1, 17.95], [3.98, 12.0, 18.03], [1.99, 10.2, 20.7], [-3.98, 4.07, 20.78], [3.98, 8.08, 20.78], [1.99, 13.97, 20.86], [-0.05, 12.12, 23.54], [2.0, 13.99, 23.7], [2.07, 10.0, 23.44], [-3.98, 7.8, 23.82], [1.69, 14.01, 26.39], [0.42, 8.26, 26.14], [0.11, 11.81, 26.31], [2.08, 9.81, 27.06], [3.98, 8.53, 6.52], [-1.98, 2.2, 6.86], [-1.98, 6.34, 6.7], [-0.01, 4.15, 6.74], [-1.99, 2.36, 9.41], [-0.0, 4.27, 9.43], [0.01, 0.23, 9.31], [-1.99, 6.12, 9.53], [-3.98, 4.28, 12.23], [-1.99, 6.17, 12.31], [-1.99, 2.16, 12.31], [-0.0, 0.04, 12.39], [-1.99, 6.25, 15.05], [-0.0, 0.12, 15.13], [-0.0, 4.13, 15.13], [-1.99, 2.01, 15.21], [3.98, 8.22, 17.87], [-1.99, 2.1, 17.95], [-1.99, 6.1, 17.95], [-0.0, 3.98, 18.03], [-1.99, 2.18, 20.7], [-0.0, 4.07, 20.78], [-0.0, 0.06, 20.78], [-1.99, 5.96, 20.86], [-4.01, 4.05, 23.57], [-2.03, 6.01, 23.67], [5.92, 9.94, 23.43], [0.11, 7.93, 23.69], [-1.83, 5.73, 26.22], [4.15, 7.91, 26.41], [4.29, 11.68, 26.29], [5.99, 9.57, 27.16], [3.65, 9.78, 51.08], [1.13, 9.93, 50.39], [-3.58, 5.15, 50.36], [1.13, 7.27, 49.23], [4.89, 11.03, 49.17], [-1.73, 7.06, 48.36], [1.77, 10.56, 48.11], [-1.39, 4.74, 47.33], [1.87, 8.01, 47.0], [-0.73, 8.07, 46.31], [4.62, 10.78, 45.32], [-3.41, 5.34, 44.65], [1.32, 10.13, 44.4], [-0.83, 5.27, 43.52], [3.55, 9.7, 43.3], [-0.54, 8.22, 42.6], [-4.11, 4.64, 42.39], [1.7, 7.79, 41.5], [-1.54, 4.58, 41.26], [-1.61, 7.14, 40.58], [3.7, 9.82, 39.54], [1.11, 9.92, 38.88], [-3.6, 5.11, 38.63], [1.19, 7.31, 37.74], [4.77, 10.9, 37.52], [-1.75, 7.03, 36.83], [1.82, 10.61, 36.61], [-1.34, 4.79, 35.73], [1.9, 8.01, 35.48], [-0.68, 8.11, 34.8], [4.61, 10.67, 33.85], [-3.28, 5.64, 33.0], [1.36, 10.19, 32.72], [-0.65, 5.55, 31.91], [3.62, 9.7, 31.8], [-0.38, 8.45, 30.96], [-4.0, 4.6, 30.85], [1.75, 7.87, 29.8], [-1.52, 4.65, 29.85], [-1.53, 7.31, 28.96], [1.0, 12.45, 51.08], [-1.52, 12.61, 50.39], [-6.23, 7.82, 50.36], [-1.52, 9.94, 49.23], [2.24, 13.7, 49.17], [-4.38, 9.73, 48.36], [-0.88, 13.23, 48.11], [-4.04, 7.41, 47.33], [-0.78, 10.68, 47.0], [-3.38, 10.74, 46.31], [1.97, 13.45, 45.32], [-6.06, 8.01, 44.65], [-1.34, 12.81, 44.4], [-3.48, 7.94, 43.52], [0.9, 12.37, 43.3], [-3.19, 10.9, 42.6], [-6.76, 7.31, 42.39], [-0.95, 10.46, 41.5], [-4.19, 7.25, 41.26], [-4.26, 9.81, 40.58], [1.05, 12.49, 39.54], [-1.54, 12.59, 38.88], [-6.25, 7.78, 38.63], [-1.46, 9.98, 37.74], [2.12, 13.57, 37.52], [-4.4, 9.7, 36.83], [-0.83, 13.28, 36.61], [-3.99, 7.46, 35.73], [-0.75, 10.68, 35.48], [-3.33, 10.78, 34.8], [2.11, 13.53, 33.75], [-5.74, 8.15, 33.08], [-1.23, 12.86, 32.71], [-3.48, 7.95, 32.04], [1.15, 12.56, 31.69], [-2.87, 11.12, 30.92], [-6.82, 7.4, 30.94], [-0.67, 10.69, 29.67], [-4.05, 7.51, 28.56], [-4.11, 9.99, 28.97], [6.3, 7.1, 51.08], [3.78, 7.26, 50.39], [-0.93, 2.48, 50.36], [3.78, 4.6, 49.23], [7.54, 8.35, 49.17], [0.92, 4.38, 48.36], [4.42, 7.89, 48.11], [1.26, 2.07, 47.33], [4.52, 5.34, 47.0], [1.92, 5.4, 46.31], [7.27, 8.11, 45.32], [-0.76, 2.67, 44.65], [3.97, 7.46, 44.4], [1.82, 2.6, 43.52], [6.2, 7.03, 43.3], [2.12, 5.55, 42.6], [-1.46, 1.97, 42.39], [4.35, 5.12, 41.5], [1.11, 1.91, 41.26], [1.04, 4.47, 40.58], [6.35, 7.15, 39.54], [3.76, 7.25, 38.88], [-0.95, 2.44, 38.63], [3.84, 4.64, 37.74], [7.43, 8.23, 37.52], [0.9, 4.36, 36.83], [4.47, 7.94, 36.61], [1.31, 2.12, 35.73], [4.55, 5.33, 35.48], [1.97, 5.44, 34.8], [7.18, 8.12, 33.85], [-0.9, 2.54, 33.38], [3.87, 7.34, 32.74], [2.05, 2.7, 32.01], [6.27, 7.11, 31.77], [2.23, 5.64, 30.99], [-1.33, 2.13, 30.79], [4.49, 5.22, 29.75], [1.14, 1.82, 29.97], [1.05, 4.42, 29.02]], "relaxed_positions_A": [[-3.97, 8.53, 6.52], [-1.98, 10.22, 6.86], [5.98, 6.34, 6.7], [-0.01, 12.16, 6.74], [-1.99, 10.38, 9.41], [-0.0, 12.29, 9.43], [0.01, 8.25, 9.31], [5.96, 6.12, 9.53], [3.98, 4.28, 12.23], [5.97, 6.17, 12.31], [-1.99, 10.17, 12.31], [0.0, 8.05, 12.39], [5.97, 6.25, 15.05], [0.0, 8.14, 15.13], [0.0, 12.15, 15.13], [-1.99, 10.03, 15.21], [-3.98, 8.22, 17.87], [-1.99, 10.11, 17.95], [5.97, 6.1, 17.95], [0.0, 12.0, 18.03], [-1.99, 10.2, 20.7], [0.0, 12.08, 20.78], [0.0, 8.08, 20.78], [-1.99, 13.97, 20.86], [3.98, 4.17, 23.55], [-1.96, 14.02, 23.69], [-2.03, 9.97, 23.78], [7.82, 7.95, 23.72], [5.83, 6.03, 26.48], [-3.94, 7.74, 26.57], [-3.66, 11.78, 26.11], [-1.73, 9.8, 26.65], [0.0, 0.51, 6.52], [1.99, 2.2, 6.86], [2.0, 6.34, 6.7], [3.97, 4.15, 6.74], [1.98, 2.36, 9.41], [3.98, 4.27, 9.43], [-3.97, 8.25, 9.31], [1.99, 6.12, 9.53], [0.0, 4.28, 12.23], [1.99, 6.17, 12.31], [1.99, 2.16, 12.31], [-3.98, 8.05, 12.39], [1.99, 6.25, 15.05], [-3.98, 8.14, 15.13], [3.98, 4.13, 15.13], [1.99, 2.01, 15.21], [0.0, 0.21, 17.87], [1.99, 2.1, 17.95], [1.99, 6.1, 17.95], [-3.98, 12.0, 18.03], [1.99, 2.18, 20.7], [3.98, 4.07, 20.78], [-3.98, 8.08, 20.78], [1.99, 5.96, 20.86], [0.04, 4.12, 23.46], [1.95, 5.97, 23.62], [-5.94, 10.02, 23.76], [3.96, 7.98, 23.75], [2.0, 6.36, 26.5], [-7.86, 8.11, 26.31], [-0.3, 3.58, 26.09], [1.83, 2.03, 26.44], [0.0, 8.53, 6.52], [1.99, 10.22, 6.86], [-5.95, 6.34, 6.7], [-3.98, 4.15, 6.74], [1.98, 10.38, 9.41], [-3.98, 4.27, 9.43], [3.98, 8.25, 9.31], [-5.97, 6.12, 9.53], [0.0, 12.29, 12.23], [-5.97, 6.17, 12.31], [1.99, 10.17, 12.31], [3.98, 8.05, 12.39], [-5.97, 6.25, 15.05], [3.98, 8.14, 15.13], [-3.98, 4.13, 15.13], [1.99, 10.03, 15.21], [0.0, 8.22, 17.87], [1.99, 10.11, 17.95], [-5.97, 6.1, 17.95], [3.98, 12.0, 18.03], [1.99, 10.2, 20.7], [-3.98, 4.07, 20.78], [3.98, 8.08, 20.78], [1.99, 13.97, 20.86], [-0.05, 12.11, 23.54], [2.0, 14.05, 23.71], [2.05, 10.07, 23.5], [-4.0, 7.86, 23.74], [1.7, 14.03, 26.32], [0.31, 8.3, 26.09], [0.05, 11.87, 26.29], [2.08, 9.83, 26.94], [3.98, 8.53, 6.52], [-1.98, 2.2, 6.86], [-1.98, 6.34, 6.7], [-0.01, 4.15, 6.74], [-1.99, 2.36, 9.41], [-0.0, 4.27, 9.43], [0.01, 0.23, 9.31], [-1.99, 6.12, 9.53], [-3.98, 4.28, 12.23], [-1.99, 6.17, 12.31], [-1.99, 2.16, 12.31], [0.0, 0.04, 12.39], [-1.99, 6.25, 15.05], [0.0, 0.12, 15.13], [0.0, 4.13, 15.13], [-1.99, 2.01, 15.21], [3.98, 8.22, 17.87], [-1.99, 2.1, 17.95], [-1.99, 6.1, 17.95], [0.0, 3.98, 18.03], [-1.99, 2.18, 20.7], [0.0, 4.07, 20.78], [0.0, 0.06, 20.78], [-1.99, 5.96, 20.86], [-4.0, 4.05, 23.56], [-2.05, 6.05, 23.67], [5.92, 10.0, 23.47], [0.08, 7.99, 23.62], [-1.83, 5.81, 26.17], [4.08, 8.04, 26.32], [4.24, 11.79, 26.28], [5.97, 9.64, 27.08], [3.7, 9.81, 51.13], [1.18, 9.97, 50.44], [-3.53, 5.19, 50.41], [1.18, 7.3, 49.28], [4.94, 11.06, 49.22], [-1.68, 7.09, 48.41], [1.82, 10.59, 48.16], [-1.34, 4.77, 47.38], [1.92, 8.04, 47.05], [-0.68, 8.1, 46.36], [4.67, 10.81, 45.37], [-3.36, 5.37, 44.7], [1.37, 10.17, 44.45], [-0.78, 5.31, 43.57], [3.6, 9.73, 43.35], [-0.49, 8.26, 42.65], [-4.06, 4.68, 42.44], [1.75, 7.83, 41.55], [-1.49, 4.62, 41.31], [-1.56, 7.18, 40.63], [3.75, 9.85, 39.59], [1.16, 9.96, 38.93], [-3.55, 5.15, 38.68], [1.24, 7.35, 37.78], [4.83, 10.93, 37.57], [-1.7, 7.07, 36.88], [1.87, 10.64, 36.66], [-1.29, 4.82, 35.78], [1.95, 8.04, 35.53], [-0.63, 8.14, 34.85], [4.67, 10.74, 33.88], [-3.23, 5.68, 33.0], [1.36, 10.2, 32.84], [-0.66, 5.47, 31.93], [3.63, 9.73, 31.88], [-0.34, 8.44, 30.94], [-3.99, 4.66, 30.87], [1.84, 7.94, 29.78], [-1.54, 4.71, 29.8], [-1.48, 7.27, 28.98], [1.05, 12.48, 51.13], [-1.47, 12.64, 50.44], [-6.18, 7.86, 50.41], [-1.47, 9.98, 49.28], [2.29, 13.73, 49.22], [-4.33, 9.76, 48.41], [-0.83, 13.27, 48.16], [-3.99, 7.45, 47.38], [-0.73, 10.71, 47.05], [-3.33, 10.78, 46.36], [2.02, 13.49, 45.37], [-6.01, 8.05, 44.7], [-1.29, 12.84, 44.45], [-3.43, 7.98, 43.57], [0.95, 12.4, 43.35], [-3.14, 10.93, 42.65], [-6.71, 7.35, 42.44], [-0.9, 10.5, 41.55], [-4.14, 7.29, 41.31], [-4.21, 9.85, 40.63], [1.1, 12.53, 39.59], [-1.49, 12.63, 38.93], [-6.2, 7.82, 38.68], [-1.41, 10.02, 37.78], [2.17, 13.61, 37.57], [-4.35, 9.74, 36.88], [-0.78, 13.32, 36.66], [-3.94, 7.49, 35.78], [-0.7, 10.71, 35.53], [-3.28, 10.82, 34.85], [2.14, 13.59, 33.8], [-5.69, 8.21, 33.08], [-1.24, 12.83, 32.83], [-3.4, 8.01, 32.08], [1.1, 12.53, 31.84], [-2.92, 11.11, 30.89], [-6.73, 7.41, 30.94], [-0.7, 10.65, 29.71], [-4.06, 7.52, 28.51], [-4.11, 10.01, 28.95], [6.35, 7.14, 51.13], [3.83, 7.3, 50.44], [-0.88, 2.52, 50.41], [3.83, 4.63, 49.28], [7.59, 8.39, 49.22], [0.97, 4.42, 48.41], [4.48, 7.92, 48.16], [1.31, 2.1, 47.38], [4.57, 5.37, 47.05], [1.97, 5.43, 46.36], [7.32, 8.14, 45.37], [-0.71, 2.7, 44.7], [4.02, 7.5, 44.45], [1.88, 2.63, 43.57], [6.25, 7.06, 43.35], [2.17, 5.59, 42.65], [-1.41, 2.0, 42.44], [4.4, 5.16, 41.55], [1.16, 1.94, 41.31], [1.1, 4.51, 40.63], [6.4, 7.18, 39.59], [3.82, 7.29, 38.93], [-0.9, 2.48, 38.68], [3.89, 4.67, 37.78], [7.48, 8.26, 37.57], [0.95, 4.39, 36.88], [4.53, 7.97, 36.66], [1.36, 2.15, 35.78], [4.6, 5.37, 35.53], [2.02, 5.47, 34.85], [7.26, 8.16, 33.89], [-0.84, 2.58, 33.31], [3.92, 7.39, 32.83], [2.01, 2.7, 31.99], [6.27, 7.1, 31.87], [2.25, 5.64, 30.84], [-1.36, 2.07, 30.83], [4.53, 5.26, 29.72], [1.08, 1.75, 29.96], [1.05, 4.48, 28.96]], "largest_force_eV_per_A": 0.053}, "notes_on_the_results": {"warnings": ["The joined cell has rearranged, moving an atom of Sb in Sb₂S₃ by 1.3 Å, and another search could end elsewhere.", "The crystals have begun to react or mix, and the values include that. These atoms have lost at least half of their shortest bonds to their own crystal, and are bonded to the other: 1 Sb of Sb₂S₃ (from S to N)."]}, "run_times": ["structure search with the learned potential PET-MAD and D3 (248 atoms): 437 s on 16 vCPUs (AMD EPYC).", "r²SCAN+rVV10 potentials and edges of a bulk crystal in our DFT code, 2 runs (4 to 20 atoms): 5 to 6 s each on 16 vCPUs (AMD EPYC).", "HSE06 band edges of a bulk crystal in our DFT code, 2 runs (4 to 20 atoms): 5 to 18 s each on 16 vCPUs (AMD EPYC).", "r²SCAN+rVV10 relaxation of a slab in our DFT code, 3 runs (120 to 248 atoms): 138 to 2,696 s each on 16 vCPUs (AMD EPYC, Intel Xeon).", "r²SCAN+rVV10 single point of a slab in our DFT code, 3 runs (120 to 248 atoms): 38 to 844 s each on 16 vCPUs (AMD EPYC, Intel Xeon)."]}